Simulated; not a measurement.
{"material": "R3m KBrO₃(11-20) on Cmce FeSi₂(010)", "family": "junctions of semiconductors and insulators", "design": {"substrate": "FeSi2", "film": "KBrO3", "fit": 1}, "method": "One abrupt interface between two stoichiometric slabs in vacuum, at 0 K, with the film strained to the substrate. Indices are on the axes of each space group's standard setting. Each crystal was relaxed beforehand in r²SCAN+rVV10 in VASP. The learned potential PET-MAD ranked its faces and endings, and with D3 chose the arrangement, and but for magnetic metals and some other magnets set the film's thinning and inner displacements and each slab's far face, which DFT holds as they are. r²SCAN+rVV10 in our DFT code (PAW, 480 eV, dipole correction) relaxed up to 6 Å on each side of the interface, and the same atoms of each slab alone, for up to three pairs of endings. The values are those of the pair with the highest work of separation less the cost of its two cuts, which is the potential's less what the bare slabs gain in DFT. Band edges are those of the unstrained bulk crystals in HSE06, plus any spin–orbit shift from r²SCAN in VASP, lined up by the atoms' potentials in each slab's middle, and followed to the interface along any field there.", "check_against_measurements": {"summary": "The valence offsets were compared with published measurements on 103 pairs, whatever face was measured, and the conduction offsets on 40, many of them derived from measured gaps. They were 0.91 and 0.93 eV off (root mean square). Half of the valence offsets were within 0.38 eV, but 19 missed by over 1 eV, and the worst by 3.9 eV. Sorted afterwards, those with a face that is said to be made neutral by a partly filled plane, or with a warning of a field, did no better than predicting no change, and those with a gap of over 6 eV were about 1.2 eV off. The work and the dipole are unchecked. About a fifth of the library was added after this comparison: most of its magnets, ordered alloys and semimetals, every crystal of over 24 atoms, and those with Pr, Nd or a noble gas.", "properties": {"valence offset": {"bar": "missed, with a mean error in a change of 0.92 eV, against a bar of 0.35 and 1.76 for predicting no change", "least_change_taken_as_resolved": "0.95 eV"}, "conduction offset": {"bar": "missed, with a mean error in a change of 0.70 eV, against a bar of 0.35 and 1.42 for predicting no change", "least_change_taken_as_resolved": "0.95 eV"}}}, "warnings": ["Nothing tests how far the two crystals would react in time, or whether this interface could be grown. Other faces, endings or oxygen contents can give very different values."], "caution": "Some of these results are doubtful; see the notes after them.", "substrate": {"formula": "FeSi2", "space_group": "Cmce", "lattice_lengths_A": [9.8, 7.695, 7.743], "face": "(010)", "cells_in_the_ending": 1, "outer_planes_before_relaxing": "Si₂, Fe₂ at 0.3 Å, Si₂ at 0.7 Å, Fe₂Si₄ at 2.0 Å (the cut goes through a plane of Si₄, and leaves it partly filled, with Si₂)", "on_the_relaxed_bare_face": "each element's outermost atom lies at a depth of 0.0 Å for Si and 0.3 Å for Fe", "hse06_gap_eV": 1.62, "r2scan_rvv10_gap_without_spin_orbit_coupling_eV": 0.97, "spin_orbit_coupling_included": false, "bare_ionisation_energy_eV": 5.25, "bare_electron_affinity_eV": 3.62}, "film": {"formula": "KBrO3", "space_group": "R3m", "lattice_lengths_A": [5.903, 5.903, 7.981], "face": "(11-20)", "cells_in_the_ending": 1, "outer_planes_before_relaxing": "O, KBrO at 1.3 Å, O at 2.6 Å, O at 3.0 Å", "on_the_relaxed_bare_face": "each element's outermost atom lies at a depth of 0.0 Å for O, 0.9 Å for Br and 1.3 Å for K", "note": "The lattice lengths are the unstrained crystal's, and the bare levels the strained film's.", "hse06_gap_eV": 4.78, "r2scan_rvv10_gap_without_spin_orbit_coupling_eV": 3.89, "spin_orbit_coupling_included": true, "bare_ionisation_energy_eV": 7.4, "bare_electron_affinity_eV": 2.61}, "fit": "3 cells of KBrO₃(11-20) on 1 of FeSi₂(010), with [0001] along [001], in 75.9 Å² and 249 atoms; the film is strained by −3.0% and −4.2% in the plane and +2.4% along its normal", "values": {"valence_offset_eV": -1.81, "conduction_offset_eV": 1.36, "work_of_separation_J_per_m2": 2.74, "shortest_distance_across_A": 1.55, "interface_dipole_eV": 0.34, "alignment": "straddling (type I), with the lower conduction edge in FeSi₂ and the higher valence edge in FeSi₂"}, "standard_errors": {}, "definitions": {"valence_offset_eV": "The film's valence edge less the substrate's.", "conduction_offset_eV": "The film's conduction edge less the substrate's.", "work_of_separation_J_per_m2": "The energy to part the interface into two relaxed slabs, with the film still strained.", "shortest_distance_across_A": "The shortest distance between an atom of the substrate and one of the film.", "interface_dipole_eV": "How far joining raises the film's levels against the substrate's, from where a common vacuum level puts them."}, "search": ["the learned potential PET-MAD, with D3's dispersion, relaxed 32 placings of 2 pairs of endings, and has a work of separation of 2.81 J/m² for this one", "FeSi₂ ends, before relaxing and in one cell of its face, in Si₂, Fe₂ at 0.3 Å, Si₂ at 0.7 Å, Fe₂Si₄ at 2.0 Å (the cut goes through a plane of Si₄, and leaves it partly filled, with Si₂)", "KBrO₃ ends, before relaxing and in one cell of its face, in O, KBrO at 1.3 Å, O at 2.6 Å, O at 3.0 Å"], "other_endings": ["in the same DFT with FeSi₂ ending in FeSi₂, FeSi₂ at 0.7 Å, Si₄ at 2.0 Å, Fe₄ at 2.4 Å (the cut goes through a plane of Fe₂Si₄, and leaves it partly filled, with FeSi₂), which ranks 0.22 J/m² behind: valence offset −2.18 eV, conduction offset +0.98 eV, dipole −0.08 eV and work of separation 2.51 J/m², with a bare ionisation energy of 5.29 eV for FeSi₂ and O–Si nearest across (its joined cell's furthest atom, of O, moved 2.73 Å; less sure, for next to no gap in the joined cell, states deep in a bare slab's gap, a rearranged joined cell and the start of a reaction or of mixing)"], "bonding": "shortest distance across 1.55 Å (O–Si, the film's atom first); contacts within 1.17 times their covalent radii and 0.7 Å of both atoms' shortest: O–Si 6.6 per nm² at 1.55–1.65 Å, O–Fe 4.0 per nm² at 1.83–2.01 Å", "structure": {"cell_A": [[7.743, 0.0, 0.0], [0.0, 9.8, 0.0], [0.0, 0.0, 60.48]], "symbols": "Si Si Fe Fe Si Si Fe Fe Si Si Si Si Si Si Si Si Fe Fe Si Si Si Si Fe Fe Fe Fe Si Si Si Si Fe Fe Si Si Si Si Si Si Si Si Fe Fe Si Si Si Si Fe Fe Fe Fe Si Si Si Si Fe Fe Si Si Si Si Si Si Si Si Fe Fe Si Si Si Si Fe Fe Fe Fe Si Si Si Si Fe Fe Si Si Si Si Si Si Si Si Fe Fe Si Si Si Si Fe Fe Fe Fe Si Si Si Si Fe Fe Si Si Si Si Si Si Si Si Fe Fe Si Si Si Si Fe Fe Fe Fe Si Si Si Si Fe Fe Si Si Si Si Si Si Si Si Fe Fe Si Si Fe Fe Si Si O K Br O O O K Br O O O K Br O O O K Br O O O K Br O O O K Br O O O K Br O O O K Br O O O K Br O O O K Br O O O K Br O O O K Br O O O K Br O O O K Br O O O K Br O O O K Br O O O K Br O O O K Br O O O K Br O O O K Br O O O K Br O O", "substrate_atoms": 144, "positions_from_the_learned_potential_A": [[1.76, 3.61, 7.26], [2.12, 1.29, 7.26], [7.72, 2.14, 7.57], [3.89, 2.76, 7.57], [5.61, 1.22, 7.83], [6.0, 3.68, 7.83], [1.5, 0.0, 9.0], [2.37, 4.9, 9.0], [3.57, 1.24, 9.21], [0.4, 6.09, 9.22], [3.48, 8.6, 9.22], [0.31, 3.65, 9.21], [4.26, 3.68, 9.56], [7.36, 8.51, 9.49], [4.26, 6.2, 9.48], [7.35, 1.22, 9.56], [6.22, 4.95, 9.83], [5.39, 9.75, 9.83], [2.1, 3.66, 10.94], [1.75, 8.55, 10.95], [2.13, 6.15, 10.95], [1.77, 1.24, 10.95], [7.74, 7.01, 11.31], [0.01, 2.77, 11.31], [3.88, 7.69, 11.31], [3.87, 2.14, 11.32], [5.6, 6.15, 11.64], [5.98, 1.23, 11.63], [5.64, 3.67, 11.63], [6.02, 8.55, 11.65], [1.46, 4.9, 12.79], [2.41, 0.0, 12.79], [3.49, 6.16, 13.03], [0.38, 1.26, 13.03], [3.49, 3.64, 13.03], [0.38, 8.54, 13.03], [4.26, 8.54, 13.39], [7.36, 3.64, 13.39], [4.26, 1.26, 13.39], [7.36, 6.16, 13.39], [6.29, 9.8, 13.65], [5.32, 4.9, 13.65], [2.11, 8.56, 14.79], [1.76, 3.66, 14.79], [2.11, 1.24, 14.79], [1.76, 6.14, 14.79], [0.0, 2.12, 15.13], [0.0, 7.68, 15.13], [3.87, 2.78, 15.13], [3.87, 7.02, 15.13], [5.63, 1.24, 15.47], [5.99, 6.14, 15.47], [5.63, 8.56, 15.47], [5.99, 3.66, 15.47], [1.45, 9.8, 16.62], [2.42, 4.9, 16.62], [3.49, 1.26, 16.88], [0.38, 6.16, 16.88], [3.49, 8.54, 16.88], [0.38, 3.64, 16.88], [4.26, 3.64, 17.24], [7.36, 8.54, 17.24], [4.26, 6.16, 17.24], [7.36, 1.26, 17.24], [6.29, 4.9, 17.49], [5.32, 9.8, 17.49], [2.11, 3.66, 18.64], [1.76, 8.56, 18.64], [2.11, 6.14, 18.64], [1.76, 1.24, 18.64], [0.0, 7.02, 18.98], [0.0, 2.78, 18.98], [3.87, 7.68, 18.98], [3.87, 2.12, 18.98], [5.63, 6.14, 19.32], [5.99, 1.24, 19.32], [5.63, 3.66, 19.32], [5.99, 8.56, 19.32], [1.45, 4.9, 20.46], [2.42, 9.8, 20.46], [3.49, 6.16, 20.72], [0.38, 1.26, 20.72], [3.49, 3.64, 20.72], [0.38, 8.54, 20.72], [4.26, 8.54, 21.08], [7.36, 3.64, 21.08], [4.26, 1.26, 21.08], [7.36, 6.16, 21.08], [6.29, 9.8, 21.34], [5.32, 4.9, 21.34], [2.11, 8.56, 22.48], [1.76, 3.66, 22.48], [2.11, 1.24, 22.48], [1.76, 6.14, 22.48], [0.0, 2.12, 22.83], [0.0, 7.68, 22.83], [3.87, 2.78, 22.83], [3.87, 7.02, 22.83], [5.63, 1.24, 23.17], [5.99, 6.14, 23.17], [5.63, 8.56, 23.17], [5.99, 3.66, 23.17], [1.45, 0.0, 24.31], [2.42, 4.9, 24.31], [3.49, 1.26, 24.57], [0.38, 6.16, 24.57], [3.49, 8.54, 24.57], [0.38, 3.64, 24.57], [4.25, 3.64, 24.92], [7.36, 8.55, 24.93], [4.25, 6.15, 24.92], [7.36, 1.25, 24.92], [6.29, 4.89, 25.16], [5.33, 0.0, 25.16], [2.15, 3.66, 26.33], [1.77, 8.56, 26.33], [2.1, 6.14, 26.33], [1.73, 1.25, 26.32], [0.0, 7.04, 26.63], [0.01, 2.79, 26.65], [3.87, 7.66, 26.62], [3.86, 2.11, 26.65], [5.66, 6.14, 26.99], [5.99, 1.24, 27.0], [5.62, 3.65, 27.01], [5.96, 8.56, 27.01], [1.56, 4.89, 28.14], [2.32, 0.04, 28.12], [3.55, 6.13, 28.37], [0.33, 1.28, 28.46], [3.51, 3.62, 28.48], [0.35, 8.53, 28.38], [4.15, 8.52, 28.74], [7.37, 3.75, 28.74], [4.25, 1.17, 28.73], [7.42, 6.17, 28.77], [6.19, 9.76, 28.95], [5.4, 4.92, 28.92], [1.71, 9.33, 30.28], [1.84, 6.34, 30.0], [0.05, 7.68, 30.46], [3.98, 7.02, 30.43], [5.86, 5.46, 31.03], [5.75, 8.99, 30.97], [5.32, 5.49, 53.22], [7.67, 4.7, 51.93], [4.16, 4.76, 52.28], [4.61, 3.16, 52.17], [4.5, 5.37, 50.77], [2.02, 3.76, 50.33], [4.96, 3.03, 49.09], [6.43, 6.28, 49.04], [7.12, 4.76, 49.04], [1.95, 3.75, 47.71], [4.53, 5.38, 47.35], [7.56, 4.66, 46.02], [3.84, 4.65, 46.02], [4.59, 3.17, 46.02], [4.53, 5.38, 44.69], [1.95, 3.75, 44.33], [4.98, 3.03, 43.0], [6.42, 6.29, 43.0], [7.18, 4.8, 43.0], [1.95, 3.75, 41.67], [4.53, 5.38, 41.31], [7.56, 4.66, 39.98], [3.84, 4.65, 39.98], [4.59, 3.17, 39.97], [4.53, 5.38, 38.64], [1.95, 3.75, 38.29], [5.01, 3.04, 36.96], [6.5, 6.33, 36.92], [7.14, 4.79, 36.9], [2.24, 3.67, 35.67], [4.61, 5.46, 34.7], [7.36, 4.58, 34.04], [3.7, 5.23, 33.28], [5.19, 4.47, 32.14], [7.17, 6.21, 31.65], [0.16, 2.22, 53.22], [2.5, 1.44, 51.93], [6.74, 1.49, 52.28], [7.19, 9.69, 52.17], [7.08, 2.1, 50.77], [4.6, 0.49, 50.33], [7.55, 9.56, 49.09], [1.27, 3.01, 49.04], [1.96, 1.5, 49.04], [4.53, 0.48, 47.71], [7.11, 2.11, 47.35], [2.4, 1.4, 46.02], [6.42, 1.39, 46.02], [7.18, 9.7, 46.02], [7.11, 2.12, 44.69], [4.53, 0.48, 44.33], [7.56, 9.56, 43.0], [1.26, 3.02, 43.0], [2.01, 1.53, 43.0], [4.53, 0.48, 41.67], [7.11, 2.11, 41.31], [2.4, 1.4, 39.98], [6.42, 1.39, 39.98], [7.18, 9.7, 39.97], [7.11, 2.12, 38.64], [4.53, 0.48, 38.29], [7.5, 9.7, 36.98], [1.34, 3.01, 36.91], [1.96, 1.46, 37.0], [4.68, 0.56, 35.7], [7.09, 2.27, 35.27], [2.92, 1.45, 33.76], [7.33, 1.2, 33.83], [7.03, 8.8, 31.9], [2.06, 0.34, 31.57], [2.74, 8.75, 53.22], [5.08, 7.97, 51.93], [1.58, 8.02, 52.28], [2.03, 6.43, 52.17], [1.92, 8.63, 50.77], [7.19, 7.03, 50.33], [2.38, 6.3, 49.09], [3.85, 9.55, 49.04], [4.54, 8.03, 49.04], [7.11, 7.02, 47.71], [1.95, 8.65, 47.35], [4.98, 7.93, 46.02], [1.26, 7.92, 46.02], [2.01, 6.43, 46.02], [1.95, 8.65, 44.69], [7.11, 7.01, 44.33], [2.4, 6.3, 43.0], [3.84, 9.55, 43.0], [4.59, 8.07, 43.0], [7.11, 7.02, 41.67], [1.95, 8.65, 41.31], [4.98, 7.93, 39.98], [1.26, 7.92, 39.98], [2.01, 6.43, 39.97], [1.95, 8.65, 38.64], [7.11, 7.01, 38.29], [2.44, 6.27, 36.89], [3.88, 9.57, 36.94], [4.59, 8.06, 36.93], [7.36, 7.1, 35.7], [2.61, 8.66, 34.57], [5.42, 8.15, 34.17], [1.68, 7.72, 33.5], [1.93, 6.04, 34.04], [4.44, 8.3, 31.65]], "relaxed_positions_A": [[1.76, 3.61, 7.26], [2.12, 1.29, 7.26], [7.72, 2.14, 7.57], [3.89, 2.76, 7.57], [5.61, 1.22, 7.83], [6.0, 3.68, 7.83], [1.5, 0.0, 9.0], [2.37, 4.9, 9.0], [3.57, 1.24, 9.21], [0.4, 6.09, 9.22], [3.48, 8.6, 9.22], [0.31, 3.65, 9.21], [4.26, 3.68, 9.56], [7.36, 8.51, 9.49], [4.26, 6.2, 9.48], [7.35, 1.22, 9.56], [6.22, 4.95, 9.83], [5.39, 9.75, 9.83], [2.1, 3.66, 10.94], [1.75, 8.55, 10.95], [2.13, 6.15, 10.95], [1.77, 1.24, 10.95], [7.74, 7.01, 11.31], [0.01, 2.77, 11.31], [3.88, 7.69, 11.31], [3.87, 2.14, 11.32], [5.6, 6.15, 11.64], [5.98, 1.23, 11.63], [5.64, 3.67, 11.63], [6.02, 8.55, 11.65], [1.46, 4.9, 12.79], [2.41, 0.0, 12.79], [3.49, 6.16, 13.03], [0.38, 1.26, 13.03], [3.49, 3.64, 13.03], [0.38, 8.54, 13.03], [4.26, 8.54, 13.39], [7.36, 3.64, 13.39], [4.26, 1.26, 13.39], [7.36, 6.16, 13.39], [6.29, 9.8, 13.65], [5.32, 4.9, 13.65], [2.11, 8.56, 14.79], [1.76, 3.66, 14.79], [2.11, 1.24, 14.79], [1.76, 6.14, 14.79], [0.0, 2.12, 15.13], [0.0, 7.68, 15.13], [3.87, 2.78, 15.13], [3.87, 7.02, 15.13], [5.63, 1.24, 15.47], [5.99, 6.14, 15.47], [5.63, 8.56, 15.47], [5.99, 3.66, 15.47], [1.45, 9.8, 16.62], [2.42, 4.9, 16.62], [3.49, 1.26, 16.88], [0.38, 6.16, 16.88], [3.49, 8.54, 16.88], [0.38, 3.64, 16.88], [4.26, 3.64, 17.24], [7.36, 8.54, 17.24], [4.26, 6.16, 17.24], [7.36, 1.26, 17.24], [6.29, 4.9, 17.49], [5.32, 9.8, 17.49], [2.11, 3.66, 18.64], [1.76, 8.56, 18.64], [2.11, 6.14, 18.64], [1.76, 1.24, 18.64], [0.0, 7.02, 18.98], [0.0, 2.78, 18.98], [3.87, 7.68, 18.98], [3.87, 2.12, 18.98], [5.63, 6.14, 19.32], [5.99, 1.24, 19.32], [5.63, 3.66, 19.32], [5.99, 8.56, 19.32], [1.45, 4.9, 20.46], [2.42, 9.8, 20.46], [3.49, 6.16, 20.72], [0.38, 1.26, 20.72], [3.49, 3.64, 20.72], [0.38, 8.54, 20.72], [4.26, 8.54, 21.08], [7.36, 3.64, 21.08], [4.26, 1.26, 21.08], [7.36, 6.16, 21.08], [6.29, 9.8, 21.34], [5.32, 4.9, 21.34], [2.11, 8.56, 22.48], [1.76, 3.66, 22.48], [2.11, 1.24, 22.48], [1.76, 6.14, 22.48], [0.0, 2.12, 22.83], [0.0, 7.68, 22.83], [3.87, 2.78, 22.83], [3.87, 7.02, 22.83], [5.63, 1.24, 23.17], [5.99, 6.14, 23.17], [5.63, 8.56, 23.17], [5.99, 3.66, 23.17], [1.45, 0.0, 24.31], [2.42, 4.9, 24.31], [3.49, 1.26, 24.57], [0.38, 6.16, 24.57], [3.49, 8.54, 24.57], [0.38, 3.64, 24.57], [4.25, 3.64, 24.94], [7.36, 8.54, 24.93], [4.26, 6.15, 24.93], [7.36, 1.26, 24.93], [6.29, 4.89, 25.19], [5.33, 0.0, 25.19], [2.13, 3.66, 26.36], [1.76, 8.57, 26.34], [2.12, 6.14, 26.33], [1.73, 1.25, 26.34], [0.0, 7.02, 26.67], [0.0, 2.79, 26.69], [3.87, 7.68, 26.65], [3.86, 2.11, 26.68], [5.64, 6.14, 27.01], [6.0, 1.25, 27.01], [5.6, 3.65, 27.03], [5.98, 8.55, 27.02], [1.49, 4.92, 28.17], [2.37, 0.03, 28.16], [3.54, 6.15, 28.4], [0.35, 1.28, 28.5], [3.48, 3.64, 28.52], [0.39, 8.51, 28.41], [4.18, 8.52, 28.77], [7.33, 3.78, 28.76], [4.28, 1.15, 28.74], [7.37, 6.19, 28.81], [6.25, 9.76, 29.01], [5.36, 4.93, 28.98], [1.68, 9.39, 30.28], [1.8, 6.31, 29.97], [0.03, 7.72, 30.51], [3.92, 7.03, 30.48], [5.84, 5.41, 31.09], [5.69, 9.08, 31.02], [5.32, 5.5, 53.17], [7.66, 4.71, 51.88], [4.16, 4.77, 52.24], [4.61, 3.17, 52.12], [4.5, 5.38, 50.72], [2.02, 3.77, 50.28], [4.96, 3.04, 49.04], [6.43, 6.29, 48.99], [7.12, 4.78, 48.99], [1.95, 3.76, 47.66], [4.53, 5.39, 47.31], [7.56, 4.67, 45.98], [3.84, 4.67, 45.97], [4.59, 3.18, 45.97], [4.53, 5.4, 44.64], [1.95, 3.76, 44.28], [4.98, 3.04, 42.95], [6.42, 6.3, 42.95], [7.17, 4.81, 42.95], [1.95, 3.76, 41.62], [4.53, 5.39, 41.26], [7.56, 4.67, 39.93], [3.84, 4.67, 39.93], [4.59, 3.18, 39.92], [4.53, 5.4, 38.59], [1.95, 3.76, 38.24], [5.0, 3.03, 36.9], [6.47, 6.33, 36.88], [7.12, 4.8, 36.86], [2.18, 3.69, 35.62], [4.6, 5.52, 34.71], [7.4, 4.56, 34.07], [3.72, 5.24, 33.28], [5.25, 4.42, 32.27], [7.1, 6.22, 31.68], [0.16, 2.23, 53.17], [2.5, 1.45, 51.88], [6.74, 1.5, 52.24], [7.19, 9.7, 52.12], [7.08, 2.11, 50.72], [4.6, 0.5, 50.28], [7.54, 9.58, 49.04], [1.27, 3.03, 48.99], [1.96, 1.51, 48.99], [4.53, 0.5, 47.66], [7.11, 2.13, 47.31], [2.4, 1.41, 45.98], [6.42, 1.4, 45.97], [7.17, 9.71, 45.97], [7.11, 2.13, 44.64], [4.53, 0.49, 44.28], [7.56, 9.57, 42.95], [1.26, 3.03, 42.95], [2.01, 1.55, 42.95], [4.53, 0.5, 41.62], [7.11, 2.13, 41.26], [2.4, 1.41, 39.93], [6.42, 1.4, 39.93], [7.17, 9.71, 39.92], [7.11, 2.13, 38.59], [4.53, 0.49, 38.24], [7.47, 9.69, 36.94], [1.3, 3.01, 36.88], [1.94, 1.47, 36.96], [4.63, 0.56, 35.65], [7.14, 2.23, 35.31], [2.79, 1.48, 33.79], [7.22, 1.2, 33.82], [6.96, 8.77, 31.95], [2.01, 0.29, 31.63], [2.74, 8.76, 53.17], [5.08, 7.98, 51.88], [1.58, 8.03, 52.24], [2.03, 6.44, 52.12], [1.92, 8.65, 50.72], [7.18, 7.04, 50.28], [2.38, 6.31, 49.04], [3.85, 9.56, 48.99], [4.54, 8.04, 48.99], [7.11, 7.03, 47.66], [1.95, 8.66, 47.31], [4.98, 7.94, 45.98], [1.26, 7.93, 45.97], [2.01, 6.45, 45.97], [1.95, 8.66, 44.64], [7.11, 7.03, 44.28], [2.4, 6.31, 42.95], [3.84, 9.57, 42.95], [4.59, 8.08, 42.95], [7.11, 7.03, 41.62], [1.95, 8.66, 41.26], [4.98, 7.94, 39.93], [1.26, 7.93, 39.93], [2.01, 6.45, 39.92], [1.95, 8.66, 38.59], [7.11, 7.03, 38.24], [2.42, 6.27, 36.86], [3.85, 9.58, 36.9], [4.56, 8.07, 36.89], [7.31, 7.1, 35.66], [2.61, 8.67, 34.52], [5.35, 8.14, 34.15], [1.63, 7.76, 33.46], [1.9, 6.09, 34.01], [4.39, 8.34, 31.66]], "largest_force_eV_per_A": 0.046}, "notes_on_the_results": {"warnings": ["Alone, the slab of FeSi₂ has states deep in its gap, as a face that isn't fully reconstructed does. Its bare levels, the dipole and the work may therefore be far from a real surface's, and so may the line-up where the crystals hardly bond.", "The joined cell has next to no gap in r²SCAN, so the offsets depend on how the states there are filled.", "The joined cell has rearranged, moving an atom of O in KBrO₃ by 3.3 Å, and another search could end elsewhere.", "The crystals have begun to react or mix, and the values include that. These atoms have lost at least half of their shortest bonds to their own crystal, and are bonded to the other: 4 O of KBrO₃ (from Br to Si)."]}, "run_times": ["structure search with the learned potential PET-MAD and D3 (249 atoms): 919 s on 16 vCPUs (Intel Xeon).", "r²SCAN+rVV10 potentials and edges of a bulk crystal in our DFT code, 2 runs (5 to 24 atoms): 6 to 9 s each on 16 vCPUs (AMD EPYC).", "HSE06 band edges of a bulk crystal in our DFT code, 2 runs (5 to 24 atoms): 13 to 19 s each on 16 vCPUs (AMD EPYC).", "r²SCAN+rVV10 relaxation of a slab in our DFT code, 5 runs (105 to 249 atoms): 98 to 2,193 s each on 16 vCPUs (Intel Xeon).", "r²SCAN+rVV10 single point of a slab in our DFT code, 5 runs (105 to 249 atoms): 87 to 892 s each on 16 vCPUs (Intel Xeon)."]}